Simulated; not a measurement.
{"material": "Pmc2₁ AlInN₂(100) [wurtzite (11-20)] on Pnnm RuP₂(010)", "family": "junctions of semiconductors and insulators", "design": {"substrate": "RuP2", "film": "AlInN2", "fit": 1}, "method": "One abrupt interface between two stoichiometric slabs in vacuum, at 0 K, with the film strained to the substrate. Indices are on the axes of each space group's standard setting. Each crystal was relaxed beforehand in r²SCAN+rVV10 in VASP. The learned potential PET-MAD ranked its faces and endings, and with D3 chose the arrangement, and but for magnetic metals and some other magnets set the film's thinning and inner displacements and each slab's far face, which DFT holds as they are. r²SCAN+rVV10 in our DFT code (PAW, 480 eV, dipole correction) relaxed up to 6 Å on each side of the interface, and the same atoms of each slab alone, for up to three pairs of endings. The values are those of the pair with the highest work of separation less the cost of its two cuts, which is the potential's less what the bare slabs gain in DFT. Band edges are those of the unstrained bulk crystals in HSE06, plus any spin–orbit shift from r²SCAN in VASP, lined up by the atoms' potentials in each slab's middle, and followed to the interface along any field there.", "check_against_measurements": {"summary": "The valence offsets were compared with published measurements on 103 pairs, whatever face was measured, and the conduction offsets on 40, many of them derived from measured gaps. They were 0.91 and 0.93 eV off (root mean square). Half of the valence offsets were within 0.38 eV, but 19 missed by over 1 eV, and the worst by 3.9 eV. Sorted afterwards, those with a face that is said to be made neutral by a partly filled plane, or with a warning of a field, did no better than predicting no change, and those with a gap of over 6 eV were about 1.2 eV off. The work and the dipole are unchecked. About a fifth of the library was added after this comparison: most of its magnets, ordered alloys and semimetals, every crystal of over 24 atoms, and those with Pr, Nd or a noble gas.", "properties": {"valence offset": {"bar": "missed, with a mean error in a change of 0.92 eV, against a bar of 0.35 and 1.76 for predicting no change", "least_change_taken_as_resolved": "0.95 eV"}, "conduction offset": {"bar": "missed, with a mean error in a change of 0.70 eV, against a bar of 0.35 and 1.42 for predicting no change", "least_change_taken_as_resolved": "0.95 eV"}}}, "warnings": ["Under this face, AlInN₂'s ordered cell has planes with unlike shares of In and Al, where a random alloy's are alike. So its bare levels and the values belong to this ordering and ending, and needn't be the alloy's.", "AlInN₂ is a small ordered cell, which stands for a crystal whose mixed atoms are usually disordered. Its gap and band edges may differ from a random one's by a few tenths of an eV.", "Nothing tests how far the two crystals would react in time, or whether this interface could be grown. Other faces, endings or oxygen contents can give very different values."], "substrate": {"formula": "RuP2", "space_group": "Pnnm", "lattice_lengths_A": [5.105, 5.891, 2.889], "face": "(010)", "cells_in_the_ending": 1, "outer_planes_before_relaxing": "P, Ru at 0.7 Å, P at 1.5 Å, P at 2.9 Å", "on_the_relaxed_bare_face": "each element's outermost atom lies at a depth of 0.0 Å for P and 0.9 Å for Ru", "hse06_gap_eV": 1.05, "r2scan_rvv10_gap_without_spin_orbit_coupling_eV": 0.61, "spin_orbit_coupling_included": true, "bare_ionisation_energy_eV": 6.23, "bare_electron_affinity_eV": 5.18}, "film": {"formula": "AlInN2", "space_group": "Pmc2_1", "lattice_lengths_A": [3.288, 5.762, 5.368], "face": "(100)", "cells_in_the_ending": 1, "outer_planes_before_relaxing": "Al₂N₂, In₂N₂ at 1.6 Å", "on_the_relaxed_bare_face": "each element's outermost atom lies at a depth of 0.0 Å for N, 0.3 Å for Al and 1.7 Å for In", "note": "The lattice lengths are the unstrained crystal's, and the bare levels the strained film's.", "hse06_gap_eV": 2.51, "r2scan_rvv10_gap_without_spin_orbit_coupling_eV": 1.75, "spin_orbit_coupling_included": true, "bare_ionisation_energy_eV": 6.84, "bare_electron_affinity_eV": 4.32}, "fit": "1 cell of AlInN₂(100) on 2 of RuP₂(010), with [001] along [100], in 29.5 Å² and 96 atoms; the film is strained by +0.3% and −4.9% in the plane and +1.8% along its normal", "values": {"valence_offset_eV": -1.14, "conduction_offset_eV": 0.33, "work_of_separation_J_per_m2": 2.27, "shortest_distance_across_A": 1.69, "interface_dipole_eV": -0.52, "alignment": "straddling (type I), with the lower conduction edge in RuP₂ and the higher valence edge in RuP₂"}, "standard_errors": {}, "definitions": {"valence_offset_eV": "The film's valence edge less the substrate's.", "conduction_offset_eV": "The film's conduction edge less the substrate's.", "work_of_separation_J_per_m2": "The energy to part the interface into two relaxed slabs, with the film still strained.", "shortest_distance_across_A": "The shortest distance between an atom of the substrate and one of the film.", "interface_dipole_eV": "How far joining raises the film's levels against the substrate's, from where a common vacuum level puts them."}, "search": ["the learned potential PET-MAD, with D3's dispersion, relaxed 32 placings of 2 pairs of endings, and has a work of separation of 2.55 J/m² for this one", "RuP₂ ends, before relaxing and in one cell of its face, in P, Ru at 0.7 Å, P at 1.5 Å, P at 2.9 Å", "AlInN₂ ends, before relaxing and in one cell of its face, in Al₂N₂, In₂N₂ at 1.6 Å", "AlInN₂'s indices are on its ordered cell's axes, and its (100) is the (11-20) face of its parent wurtzite"], "other_endings": ["in the same DFT with AlInN₂ ending in In₂N₂, Al₂N₂ at 1.6 Å, which ranks 0.25 J/m² behind: valence offset −0.56 eV, conduction offset +0.91 eV, dipole −1.34 eV and work of separation 2.02 J/m², with a bare ionisation energy of 5.45 eV for AlInN₂ and N–P nearest across (its joined cell's furthest atom, of In, moved 0.58 Å)"], "bonding": "shortest distance across 1.69 Å (N–P, the film's atom first); contacts within 1.17 times their covalent radii and 0.7 Å of both atoms' shortest: N–P 3.4 per nm² at 1.69 Å, Al–P 3.4 per nm² at 2.32 Å, N–Ru 3.4 per nm² at 2.33 Å, Al–Ru 6.8 per nm² at 2.70–2.99 Å", "structure": {"cell_A": [[0.0, 5.105, 0.0], [-5.778, 0.0, 0.0], [0.0, 0.0, 56.0]], "symbols": "P Ru P P Ru P P Ru P P Ru P P Ru P P Ru P P Ru P P Ru P P Ru P P Ru P P Ru P P Ru P P Ru P P Ru P P Ru P P Ru P In In N N Al Al N N In In N N Al Al N N In In N N Al Al N N In In N N Al Al N N In In N N Al Al N N In In N N Al Al N N", "substrate_atoms": 48, "positions_from_the_learned_potential_A": [[-2.89, 4.3, 7.04], [-1.45, 2.59, 7.83], [-2.89, 0.86, 8.49], [-1.44, 3.39, 9.93], [-2.89, 0.0, 10.7], [-1.44, 1.72, 11.41], [-2.89, 4.28, 12.88], [-1.44, 2.55, 13.62], [-2.89, 0.83, 14.37], [-1.44, 3.38, 15.83], [-2.89, 0.0, 16.57], [-1.44, 1.72, 17.31], [-2.89, 4.28, 18.77], [-1.44, 2.55, 19.52], [-2.89, 0.83, 20.26], [-1.44, 3.38, 21.72], [-2.89, 0.0, 22.46], [-1.44, 1.72, 23.21], [-2.89, 4.27, 24.66], [-1.45, 2.56, 25.4], [-2.89, 0.84, 26.13], [-1.43, 3.43, 27.59], [-2.89, 0.04, 28.3], [-1.47, 1.78, 28.97], [-0.0, 4.3, 7.04], [-4.34, 2.59, 7.83], [-5.78, 0.86, 8.49], [-4.33, 3.39, 9.93], [-5.78, 0.0, 10.7], [-4.33, 1.72, 11.41], [0.0, 4.28, 12.88], [-4.33, 2.55, 13.62], [0.0, 0.83, 14.37], [-4.33, 3.38, 15.83], [0.0, 0.0, 16.57], [-4.33, 1.72, 17.31], [0.0, 4.28, 18.77], [-4.33, 2.55, 19.52], [0.0, 0.83, 20.26], [-4.33, 3.38, 21.72], [0.0, 0.0, 22.46], [-4.33, 1.72, 23.21], [-0.0, 4.28, 24.67], [-4.33, 2.55, 25.4], [-0.01, 0.83, 26.16], [-4.31, 3.44, 27.57], [-5.78, 0.07, 28.31], [-4.24, 1.74, 28.91], [-3.09, 1.57, 48.96], [-1.18, 4.12, 48.96], [-3.22, 4.59, 48.96], [-1.05, 2.04, 48.96], [-4.08, 4.14, 47.35], [-0.19, 1.59, 47.35], [-4.25, 2.29, 47.37], [-0.02, 4.84, 47.37], [-3.15, 1.62, 45.67], [-1.13, 4.16, 45.68], [-3.24, 4.57, 45.67], [-1.03, 2.0, 45.66], [-4.09, 4.13, 44.0], [-0.17, 1.55, 44.0], [-4.24, 2.28, 44.0], [-0.05, 4.81, 44.01], [-3.14, 1.62, 42.33], [-1.13, 4.14, 42.33], [-3.24, 4.57, 42.33], [-1.02, 1.99, 42.33], [-4.09, 4.13, 40.66], [-0.17, 1.55, 40.66], [-4.24, 2.28, 40.66], [-0.05, 4.81, 40.66], [-3.14, 1.62, 38.98], [-1.13, 4.14, 38.98], [-3.24, 4.57, 38.98], [-1.02, 1.99, 38.98], [-4.09, 4.13, 37.31], [-0.17, 1.55, 37.31], [-4.24, 2.28, 37.31], [-0.05, 4.81, 37.31], [-3.14, 1.62, 35.63], [-1.13, 4.14, 35.63], [-3.24, 4.57, 35.63], [-1.02, 1.99, 35.63], [-4.09, 4.12, 33.97], [-0.16, 1.55, 34.03], [-4.22, 2.27, 33.92], [-0.04, 4.82, 33.94], [-3.14, 1.62, 32.24], [-1.12, 4.18, 32.24], [-3.23, 4.56, 32.28], [-1.06, 2.05, 32.44], [-4.06, 4.23, 30.61], [-0.22, 1.58, 30.89], [-4.31, 2.35, 30.49], [-5.76, 4.9, 30.61]], "relaxed_positions_A": [[-2.89, 4.3, 7.04], [-1.45, 2.59, 7.83], [-2.89, 0.86, 8.49], [-1.44, 3.39, 9.93], [-2.89, 0.0, 10.7], [-1.44, 1.72, 11.41], [-2.89, 4.28, 12.88], [-1.44, 2.55, 13.62], [-2.89, 0.83, 14.37], [-1.44, 3.38, 15.83], [-2.89, 0.0, 16.57], [-1.44, 1.72, 17.31], [-2.89, 4.28, 18.77], [-1.44, 2.55, 19.52], [-2.89, 0.83, 20.26], [-1.44, 3.38, 21.72], [-2.89, 0.0, 22.46], [-1.44, 1.72, 23.21], [-2.89, 4.27, 24.65], [-1.45, 2.56, 25.4], [-2.88, 0.82, 26.14], [-1.43, 3.42, 27.59], [-2.91, 0.02, 28.34], [-1.49, 1.76, 28.99], [-0.0, 4.3, 7.04], [-4.34, 2.59, 7.83], [-5.78, 0.86, 8.49], [-4.33, 3.39, 9.93], [-5.78, 0.0, 10.7], [-4.33, 1.72, 11.41], [0.0, 4.28, 12.88], [-4.33, 2.55, 13.62], [0.0, 0.83, 14.37], [-4.33, 3.38, 15.83], [0.0, 0.0, 16.57], [-4.33, 1.72, 17.31], [0.0, 4.28, 18.77], [-4.33, 2.55, 19.52], [0.0, 0.83, 20.26], [-4.33, 3.38, 21.72], [0.0, 0.0, 22.46], [-4.33, 1.72, 23.21], [0.0, 4.27, 24.67], [-4.33, 2.55, 25.41], [-0.0, 0.82, 26.17], [-4.32, 3.43, 27.59], [-5.79, 0.05, 28.35], [-4.23, 1.73, 28.96], [-3.12, 1.49, 49.01], [-1.2, 4.04, 49.02], [-3.24, 4.52, 49.02], [-1.08, 1.97, 49.01], [-4.1, 4.07, 47.4], [-0.22, 1.51, 47.4], [-4.28, 2.22, 47.42], [-0.05, 4.77, 47.42], [-3.17, 1.54, 45.72], [-1.15, 4.09, 45.73], [-3.27, 4.49, 45.72], [-1.05, 1.93, 45.71], [-4.12, 4.06, 44.06], [-0.2, 1.48, 44.06], [-4.26, 2.21, 44.06], [-0.07, 4.74, 44.06], [-3.16, 1.54, 42.38], [-1.15, 4.07, 42.38], [-3.26, 4.5, 42.38], [-1.05, 1.92, 42.38], [-4.12, 4.06, 40.71], [-0.2, 1.48, 40.71], [-4.26, 2.21, 40.71], [-0.07, 4.74, 40.71], [-3.16, 1.54, 39.03], [-1.15, 4.07, 39.03], [-3.26, 4.5, 39.03], [-1.05, 1.92, 39.03], [-4.12, 4.06, 37.36], [-0.2, 1.48, 37.36], [-4.26, 2.21, 37.36], [-0.07, 4.74, 37.36], [-3.16, 1.54, 35.68], [-1.15, 4.07, 35.69], [-3.26, 4.5, 35.68], [-1.05, 1.92, 35.68], [-4.12, 4.05, 34.01], [-0.18, 1.48, 34.07], [-4.24, 2.2, 33.97], [-0.06, 4.74, 34.0], [-3.17, 1.55, 32.27], [-1.12, 4.12, 32.24], [-3.23, 4.5, 32.37], [-1.09, 1.98, 32.49], [-4.0, 4.21, 30.63], [-0.25, 1.52, 30.94], [-4.34, 2.32, 30.54], [-5.72, 4.86, 30.66]], "largest_force_eV_per_A": 0.039}, "run_times": ["structure search with the learned potential PET-MAD and D3 (96 atoms): 221 s on 16 vCPUs (Intel Xeon).", "r²SCAN+rVV10 potentials and edges of a bulk crystal in our DFT code, 2 runs (6 to 8 atoms): 5 to 6 s each on 16 vCPUs (AMD EPYC).", "HSE06 band edges of a bulk crystal in our DFT code, 2 runs (6 to 8 atoms): 5 to 9 s each on 16 vCPUs (AMD EPYC).", "r²SCAN+rVV10 relaxation of a slab in our DFT code, 5 runs (48 to 96 atoms): 37 to 574 s each on 16 vCPUs (AMD EPYC, Intel Xeon).", "r²SCAN+rVV10 single point of a slab in our DFT code, 5 runs (48 to 96 atoms): 15 to 95 s each on 16 vCPUs (AMD EPYC, Intel Xeon)."]}